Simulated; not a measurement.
{"formula": "GdAu2O4", "space_group": "C2/c", "property": "effective masses", "method": {"name": "r²SCAN without spin–orbit coupling or phonons, as the bare bands' conductivity masses, averaged over each edge's carriers at 300 K", "program": "The DFT code and BoltzTraP2 26.3.1"}, "notes": ["A carrier's mass is the harmonic mean over directions.", "The distance to the next band is the least at one k-point, among the states within 0.1 eV of the edge.", "Spin–orbit coupling on its heavy atoms can change the masses markedly.", "The moments are held in their order, which a real crystal may have lost at 300 K. Another order, even of nearly the same energy, can halve or double a heavy mass.", "The remaining notes are on the crystal's structure and ground state.", "r²SCAN can choose the wrong magnetic order, or give one to a crystal that really has none."], "caution": "Some of these results are doubtful; see the notes after them.", "values": {"electron_mass_mₑ": 4.1, "electron_masses_by_direction_mₑ": {"at 10° from the normal to the ab plane": 3.0, "at 10° from a": 4.3, "along b": 5.8}, "electron_density_of_states_mass_mₑ": 4.7, "effective_density_of_conduction_states_at_300_K_per_cm3": 2.6e+20, "distance_to_the_next_conduction_band_of_its_spin_eV": 0.0, "hole_mass_mₑ": 10, "hole_masses_by_direction_mₑ": {"at 4° from c": 5.9, "along b": 14, "at 4° from the normal to the bc plane": 19}, "hole_density_of_states_mass_mₑ": 11, "effective_density_of_valence_states_at_300_K_per_cm3": 9.4e+20, "distance_to_the_next_valence_band_of_its_spin_eV": 0.0}, "structure": {"cell": {"a": 8.38, "b": 10.083, "c": 5.971, "beta": 133.08}, "sites": [["Gd", "4e", 0, 0.3757, 0.25], ["Au", "4a", 0, 0, 0], ["Au", "4c", 0.25, 0.25, 0], ["O", "8f", 0.1725, 0.1823, 0.2322], ["O", "8f", 0.1836, 0.4269, 0.0804]], "relaxed_in": "r²SCAN", "starting_structure": "a guess, made by putting other elements into another crystal's structure, and relaxing or resizing it with learned potentials"}, "ground_state": {"method": "r²SCAN", "program": "dft", "energy_above_hull_meV_per_atom": 39, "magnetic_order": "antiferromagnetic", "kind_of_order_is_decided_in_this_method": false}, "notes_on_the_results": {"notes": ["The gap of these bands, 0.73 eV, is well under HSE06's, 1.88, so their edges may be other states than the real ones, or have other shapes.", "The magnetic cell is twice as large as the crystal's primitive cell. That folds the bands, so the next band can be the same one, brought from another wavevector.", "The remaining notes are on the crystal's structure and ground state.", "The magnetic order is undecided, since the lowest states are too close to rank with confidence.", "The gap depends on the order: in r²SCAN and on the same k-points, another state, with a net moment of 7.0 μB per formula unit, has a gap that is 0.11 eV narrower.", "Without a U, the gap in r²SCAN of a compound with moments on an open d shell can be several times too narrow."], "on_the_method": {"known_error": "We have no test on magnets or on bands as narrow as its electrons' and holes', whose masses depend strongly on the functional, and whose real carriers often hop as small polarons."}}, "run_times": {"this_property": ["r²SCAN single point with band energies, 6 runs (28 atoms, 100 k-points, spin-polarised): from 27 s (bands at 1 k-point) to 16 min (bands at 284 k-points) on 16 vCPUs, summing to 23 min.", "BoltzTraP2, band interpolation and Boltzmann transport (28 atoms, 12 bands, 344 irreducible k-points): 7 s on 4 vCPUs (AMD EPYC).", "Together these used 6.3 vCPU-hours."]}}